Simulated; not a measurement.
{"subject": "Segregation of Mg to the Σ9 (114)[1-10] symmetric tilt boundary of Rh (fcc)", "series": ["Guests at the Σ9 (114)[1-10] symmetric tilt boundary of Rh (fcc), in which the guest changes", "Mg at the grain boundaries of Rh (fcc), in which the boundary changes", "Mg at the Σ9 (114)[1-10] symmetric tilt boundary of fcc metals, in which the host changes"], "method": "Plane-wave PAW r²SCAN, at a cutoff of 450 eV, with no spin–orbit coupling, zero-point energy or entropy. The periodic cell has 216 sites and one guest for every 1.23 nm² of the boundary, 10.7 Å from its images. Its size is fixed, and its second boundary, whose atoms are held, is 12.3 Å away. The learned potential PET-MAD proposed forms at the boundary from 23 starts. r²SCAN relaxed 7 of those forms, mostly the likeliest to be lowest. The perfect crystal, in a cell of 108 sites, was searched likewise. The starts had the guest both on sites and in holes, and an atom that it replaces goes to the perfect crystal. A guest beside a vacancy wasn't tried, and a large one may lie lower there. Relaxations ran to 0.015 eV/Å, looser than the program's default, on 4 k-points with a Gaussian smearing of 0.25 eV. Each energy is a single point on 20 k-points, at a smearing of 0.15 eV, with a search for lower electronic states, extrapolated to no smearing. In those the program solves a few k-points and interpolates to the rest, which isn't its default, and the search's trials take a coarser mesh. The other cells' meshes are about as dense. The other methods are such single points on r²SCAN's lowest structures, scaled to their own volume of Rh: PBEsol (360 eV, lengths × 0.9943) and RPBE (360 eV, lengths × 1.0142). Neighbours are an element's atoms up to 1.25 times as far as its nearest. A segregation energy is a form's energy less that of the guest's lowest form in the perfect crystal, so a negative one means that the boundary binds it. Whether the guest would dissolve or precipitate isn't tested.", "known_errors": "In our tests on 14 cases in metals, twice the area moved the lowest segregation energy by 0.04 eV on average (6% of the mean size, and at most 0.20 eV), and the change in the work of separation by 0.05 eV on average (5% of the mean size, and at most 0.39 eV). Harder searches on other potentials found a form over 0.05 eV lower, in the bulk or at the boundary, in none of 40 random cases, and on the faces in 1 of 40.", "lab_check": "This sort missed its lab check, of segregation energies in metals. Differences between guests' enthalpies in one metal were off by 0.43 eV, or 139% of their measured size. The median of three of our higher-energy boundaries stood for a polycrystal. Ours is the lowest site's energy at 0 K, while a measurement is made hot, and averages over many sites.", "clean_boundary": {"method": "r²SCAN", "crystal": "fcc", "sigma": 9, "disorientation_deg": 38.94, "energy_J_m2": 1.258, "excess_volume_A": 0.16, "work_of_separation_J_m2": 4.35, "roomiest_hole_radius_A": 2.01, "roomiest_hole_radius_in_the_bulk_A": 1.9, "repeat_in_coincidence_cells": 1, "found_by": "A search of 1,774 trials on interatomic potentials, ranked by the learned PET-MAD, varied the grains' slide, the boundary's number of atoms and its repeat, at the crystal's composition. r²SCAN relaxed the lowest candidates, and this is the lowest of those that ended soundly, or the simplest that ties with it. Another form lies within 3% of its energy."}, "in_the_perfect_crystal": [{"form": "in place of Rh", "r²SCAN": {"site_without_the_guest": {"neighbours": "12 Rh at a mean 2.69 Å", "Voronoi_volume_A3": 13.7}, "guest_to_neighbours_A": {"Rh": [2.7, 2.7, 2.7, 2.7, 2.7, 2.7, 2.7, 2.7, 2.7, 2.7, 2.7, 2.7]}, "guest_Voronoi_volume_A3": 14.0, "largest_move_of_the_host_A": 0.02, "guest_Bader_charge_e": 1.62}}], "at_the_boundary": [{"form": "in place of Rh, 2.2 Å from the plane (the roomiest site)", "such_places_per_nm2": 6.53, "r²SCAN": {"site_without_the_guest": {"neighbours": "13 Rh at a mean 2.81 Å", "Voronoi_volume_A3": 15.2}, "guest_to_neighbours_A": {"Rh": [2.71, 2.71, 2.77, 2.8, 2.85, 2.85, 2.85, 2.85, 2.87, 2.87, 2.89, 2.89, 2.96]}, "guest_Voronoi_volume_A3": 15.7, "largest_move_of_the_host_A": 0.06, "guest_Bader_charge_e": 1.62, "segregation_energy_eV": -0.66}}, {"form": "in place of Rh, 1.1 Å from the plane", "such_places_per_nm2": 6.53, "r²SCAN": {"site_without_the_guest": {"neighbours": "12 Rh at a mean 2.72 Å", "Voronoi_volume_A3": 14.1}, "guest_to_neighbours_A": {"Rh": [2.58, 2.58, 2.62, 2.68, 2.68, 2.71, 2.71, 2.85, 2.85, 2.89, 2.9, 2.91]}, "guest_Voronoi_volume_A3": 14.5, "largest_move_of_the_host_A": 0.06, "guest_Bader_charge_e": 1.61, "segregation_energy_eV": -0.3}}, {"form": "in place of Rh, on the plane", "such_places_per_nm2": 6.53, "r²SCAN": {"site_without_the_guest": {"neighbours": "12 Rh at a mean 2.71 Å", "Voronoi_volume_A3": 14.0}, "guest_to_neighbours_A": {"Rh": [2.57, 2.57, 2.63, 2.63, 2.71, 2.71, 2.73, 2.73, 2.85, 2.85, 2.89, 2.89]}, "guest_Voronoi_volume_A3": 14.3, "largest_move_of_the_host_A": 0.05, "guest_Bader_charge_e": 1.61, "segregation_energy_eV": -0.22}}, {"form": "in place of Rh, 3.4 Å from the plane", "such_places_per_nm2": 6.53, "r²SCAN": {"site_without_the_guest": {"neighbours": "12 Rh at a mean 2.69 Å", "Voronoi_volume_A3": 13.7}, "guest_to_neighbours_A": {"Rh": [2.66, 2.66, 2.68, 2.69, 2.7, 2.7, 2.71, 2.71, 2.73, 2.73, 2.77, 2.8]}, "guest_Voronoi_volume_A3": 14.1, "largest_move_of_the_host_A": 0.06, "guest_Bader_charge_e": 1.61, "segregation_energy_eV": -0.11}}, {"form": "in place of Rh, 0.7 Å from the plane", "such_places_per_nm2": 6.53, "r²SCAN": {"site_without_the_guest": {"neighbours": "11 Rh at a mean 2.67 Å", "Voronoi_volume_A3": 13.9}, "guest_to_neighbours_A": {"Rh": [2.59, 2.59, 2.63, 2.63, 2.63, 2.64, 2.72, 2.72, 2.73, 2.73, 2.96]}, "guest_Voronoi_volume_A3": 14.3, "largest_move_of_the_host_A": 0.06, "guest_Bader_charge_e": 1.61, "segregation_energy_eV": -0.1}}, {"form": "in place of Rh, 2.2 Å from the plane", "such_places_per_nm2": 6.53, "r²SCAN": {"site_without_the_guest": {"neighbours": "11 Rh at a mean 2.65 Å", "Voronoi_volume_A3": 13.7}, "guest_to_neighbours_A": {"Rh": [2.6, 2.62, 2.63, 2.65, 2.65, 2.66, 2.66, 2.7, 2.7, 2.72, 2.72]}, "guest_Voronoi_volume_A3": 14.0, "largest_move_of_the_host_A": 0.05, "guest_Bader_charge_e": 1.61, "segregation_energy_eV": -0.06}}, {"form": "in place of Rh, 3.2 Å from the plane (the tightest site)", "such_places_per_nm2": 6.53, "r²SCAN": {"site_without_the_guest": {"neighbours": "11 Rh at a mean 2.64 Å", "Voronoi_volume_A3": 13.6}, "guest_to_neighbours_A": {"Rh": [2.58, 2.64, 2.64, 2.64, 2.64, 2.64, 2.65, 2.65, 2.7, 2.73, 2.73]}, "guest_Voronoi_volume_A3": 13.9, "largest_move_of_the_host_A": 0.05, "guest_Bader_charge_e": 1.6, "segregation_energy_eV": 0.08}}], "lowest_form": {"segregation_energy_eV": {"r²SCAN": -0.66, "PBEsol": -0.7, "RPBE": -0.63}, "agreement": "The methods agree on the sign. In r²SCAN, PBEsol and RPBE the boundary binds the guest. They span 0.07 eV, or 10% of the largest."}, "cohesion": {"method": "The cell is parted at the weakest cut that was found for the clean boundary (others may be as weak) by 13 Å of vacuum, with a dipole correction, and relaxed. The change in the work of separation is the guest's energy on the faces less that in its lowest form at the boundary (Rice and Wang's measure), so a positive one strengthens it and a negative one embrittles it. This is ideal brittle parting, with no plasticity, and it matters only as far as the guest gathers there. r²SCAN relaxed 9 of the potential's forms on the faces.", "lab_check": "This sort passed its lab check, of the sign of a guest's effect on cohesion in metals. Most of those measurements are loose, and the size of the change is unchecked.", "doubts": ["Some of these results are doubtful; see the notes after them."], "with_the_guest_in_its_lowest_form_on_or_just_under_either_face": {"form": "in place of Rh, 0.2 Å beyond the outermost plane of a face", "r²SCAN": {"site_without_the_guest": {"neighbours": "7 Rh at a mean 2.66 Å"}, "guest_to_neighbours_A": {"Rh": [2.68, 2.68, 2.79, 2.79, 2.85, 2.85, 2.93]}, "largest_move_of_the_host_A": 0.1, "guest_Bader_charge_e": 1.47, "change_in_work_function_eV": -0.21, "segregation_energy_eV": -1.01}, "change_in_work_of_separation_eV_per_guest": {"r²SCAN": -0.35, "PBEsol": -0.54, "RPBE": -0.2}, "at_this_coverage": {"r²SCAN": {"J_m2": -0.05, "percent_of_the_clean_work": -1.1}}, "agreement": "The methods agree on the sign. In r²SCAN, PBEsol and RPBE it lowers the work of separation of the boundary. They span 0.34 eV, or 63% of the largest."}, "with_the_guest_left_where_that_cut_finds_it": {"form": "in place of Rh, 0.9 Å beneath the outermost plane of a face, though open to the vacuum", "r²SCAN": {"site_without_the_guest": {"neighbours": "10 Rh at a mean 2.68 Å"}, "guest_to_neighbours_A": {"Rh": [2.65, 2.66, 2.66, 2.73, 2.73, 2.78, 2.78, 2.85, 2.92, 2.93]}, "largest_move_of_the_host_A": 0.16, "guest_Bader_charge_e": 1.58, "change_in_work_function_eV": -0.07, "segregation_energy_eV": -0.44}, "change_in_work_of_separation_eV_per_guest": {"r²SCAN": 0.22, "PBEsol": 0.2, "RPBE": 0.24}, "at_this_coverage": {"r²SCAN": {"J_m2": 0.03, "percent_of_the_clean_work": 0.7}}, "agreement": "The methods agree on the sign. In r²SCAN, PBEsol and RPBE it raises the work of this parting, which isn't the easiest. They span 0.04 eV, or 17% of the largest."}, "notes_on_the_results": {"doubts": ["In r²SCAN, on the faces, the cell without the guest is magnetic, which may be an artefact.", "So its faces are metastable, and the value of a guest that disturbs them is unsure by up to about 0.5 eV."]}}, "structure": {"about": "The lowest form at the boundary, relaxed in r²SCAN, in Å, from the guest outwards. The boundary is normal to z.", "cell": [[10.75, 0.0, 0.0], [5.375, 11.402, 0.0], [0.0, 0.0, 24.504]], "atoms": "Mg 0.00 0.00 0.00; Rh -2.71 0.01 0.00; Rh 2.71 0.01 0.00; Rh 0.00 -2.50 -1.19; Rh 0.00 2.76 0.45; Rh 1.35 1.87 -1.68; Rh -1.35 1.87 -1.68; Rh -1.35 -2.24 1.14; Rh 1.35 -2.24 1.14; Rh 1.34 1.33 2.16; Rh -1.35 1.33 2.16; Rh 1.35 -0.59 -2.48; Rh -1.35 -0.59 -2.48; Rh 0.00 -0.84 2.84; Rh 2.67 -2.48 -1.17; Rh -2.68 -2.48 -1.17; Rh 2.68 2.74 0.45; Rh -2.68 2.74 0.45; Rh 2.68 -0.83 2.84; Rh -2.69 -0.83 2.84; Rh 0.00 1.28 -3.93; Rh 0.00 1.22 4.44; Rh -1.34 -4.50 -0.05; Rh 1.34 -4.50 -0.05; Rh 4.03 -2.21 1.12; Rh -4.03 -2.21 1.12; Rh 4.02 1.86 -1.67; Rh -4.03 1.86 -1.67; Rh 4.02 1.32 2.14; Rh -4.03 1.32 2.14; Rh 4.03 -0.59 -2.47; Rh -4.03 -0.59 -2.47; Rh 1.34 4.47 -1.01; Rh -1.35 4.47 -1.01; Rh 0.00 3.52 3.27; Rh 1.34 -3.09 -3.43; Rh -1.34 -3.09 -3.43; Rh 0.00 -1.19 -4.74; Rh 0.00 3.75 -3.14; Rh 2.69 1.28 -3.95; Rh -2.69 1.28 -3.95; Rh 0.00 -4.44 2.27; Rh 1.34 -2.93 3.91; Rh -1.35 -2.93 3.91; Rh 1.34 4.84 1.53; Rh -1.35 4.84 1.53; Rh 2.69 1.23 4.44; Rh -2.69 1.23 4.44; Rh 5.38 0.01 -0.04; Rh 2.69 3.54 3.29; Rh 0.00 -1.22 5.39; Rh -2.69 3.54 3.29; Rh 0.00 -5.05 -2.26; Rh 2.70 -1.19 -4.75; Rh -2.70 -1.19 -4.75; Rh 2.69 3.76 -3.15; Rh -2.69 3.76 -3.15; Rh 2.69 -4.44 2.27; Rh -2.70 -4.44 2.27; Rh -4.03 -4.49 -0.05; Rh -5.38 -2.48 -1.18; Rh 5.37 2.74 0.45; Rh 4.03 4.46 -1.02; Rh 2.68 -5.03 -2.25; Rh -4.03 -3.09 -3.43; Rh -2.69 -5.03 -2.25; Rh -5.38 -0.83 2.83; Rh 2.69 -1.22 5.38; Rh -2.69 -1.22 5.38; Rh -4.03 -2.93 3.91; Rh 1.34 0.70 -6.22; Rh -1.34 0.70 -6.22; Rh 1.34 3.16 -5.42; Rh -1.34 3.16 -5.42; Rh 4.03 4.83 1.52; Rh 1.34 3.22 5.57; Rh -1.34 3.22 5.57; Rh 0.00 -3.80 -5.62; Rh 5.37 1.28 -3.94; Rh 1.34 0.68 6.64; Rh -1.34 0.68 6.64; Rh 5.37 1.23 4.44; Rh 0.00 -3.82 6.03; Rh 5.37 3.52 3.28; Rh 1.34 -1.91 -6.87; Rh -1.35 -1.91 -6.87; Rh -5.38 -1.19 -4.74; Rh 5.37 3.76 -3.15; Rh 2.69 -3.80 -5.62; Rh -2.69 -3.80 -5.62; Rh 1.34 5.66 -4.44; Rh -1.34 5.66 -4.44; Rh -5.38 -4.42 2.26; Rh -1.34 -5.68 4.43; Rh 1.34 -5.68 4.43; Rh 4.03 0.70 -6.23; Rh -4.03 0.70 -6.23; Rh 4.03 3.16 -5.42; Rh 4.03 3.22 5.57; Rh 2.69 -3.82 6.03; Rh -2.69 -3.82 6.03; Rh -5.38 -5.03 -2.25; Rh -5.38 -1.22 5.38; Rh 4.03 0.68 6.64; Rh -4.03 0.68 6.64; Rh 1.34 -1.94 7.52; Rh -1.35 -1.94 7.52; Rh -6.72 -4.49 -0.05; Rh 6.72 4.46 -1.02; Rh -6.72 -3.09 -3.43; Rh 4.03 -1.90 -6.87; Rh -4.03 -1.90 -6.87; Rh 4.03 5.66 -4.44; Rh 0.00 2.62 7.82; Rh 0.00 2.56 -7.84; Rh -4.03 -5.67 4.43; Rh -6.72 -2.93 3.91; Rh 0.00 -0.19 -8.34; Rh 0.00 5.06 -6.69; Rh 6.72 4.83 1.51; Rh 0.00 5.12 6.84; Rh -5.38 -3.80 -5.62; Rh 2.69 2.62 7.82; Rh -2.69 2.56 -7.84; Rh 2.68 2.56 -7.84; Rh -2.69 2.62 7.82; Rh 4.03 -1.94 7.51; Rh -4.03 -1.94 7.51; Rh 2.69 -0.19 -8.34; Rh -2.69 -0.19 -8.34; Rh 2.69 5.06 -6.69; Rh -2.69 5.06 -6.69; Rh 0.00 -0.04 8.82; Rh -5.38 -3.82 6.03; Rh 2.68 5.12 6.85; Rh -2.69 5.12 6.85; Rh 1.34 -4.34 -7.83; Rh -1.35 -4.34 -7.83; Rh 6.72 3.16 -5.42; Rh 2.69 -0.04 8.82; Rh -2.69 -0.04 8.82; Rh 6.72 3.22 5.57; Rh 1.34 -4.41 8.32; Rh -1.35 -4.41 8.32; Rh 1.34 -2.28 -9.41; Rh -1.34 -2.28 -9.41; Rh -4.03 -4.34 -7.83; Rh 6.72 5.66 -4.44; Rh 5.37 2.62 7.82; Rh -6.72 -5.67 4.43; Rh 5.37 2.56 -7.85; Rh -5.38 -0.19 -8.34; Rh 5.37 5.06 -6.69; Rh 5.37 5.12 6.85; Rh 0.00 -2.54 9.79; Rh 1.34 1.28 -10.00; Rh -1.34 1.28 -10.00; Rh -4.03 -4.41 8.32; Rh 1.34 4.77 -8.99; Rh -1.34 4.77 -8.99; Rh 1.34 4.52 9.12; Rh -1.35 4.52 9.12; Rh 1.34 1.90 10.00; Rh -1.35 1.90 10.00; Rh -5.38 -0.04 8.82; Rh 2.69 -2.54 9.79; Rh -2.69 -2.54 9.79; Rh 4.03 -2.28 -9.41; Rh -4.03 -2.28 -9.41; Rh 4.03 1.28 -10.00; Rh -4.03 1.28 -10.00; Rh 4.03 4.77 -8.99; Rh 4.03 4.52 9.12; Rh 4.03 1.90 10.00; Rh -4.03 1.90 10.00; Rh 0.00 -4.42 -10.13; Rh 1.34 -0.64 11.07; Rh -1.35 -0.64 11.07; Rh 0.00 -0.93 -11.15; Rh -6.72 -4.34 -7.83; Rh 0.00 3.42 -10.72; Rh 2.69 -4.42 -10.13; Rh -2.69 -4.42 -10.13; Rh -5.38 -2.54 9.79; Rh 2.69 -0.93 -11.15; Rh -2.69 -0.93 -11.15; Rh -6.72 -4.41 8.32; Rh 2.69 3.42 -10.72; Rh -2.69 3.42 -10.72; Rh 0.00 -4.99 10.60; Rh 4.03 -0.64 11.07; Rh -4.03 -0.64 11.07; Rh 0.00 3.80 11.24; Rh 2.69 -4.99 10.60; Rh -2.69 -4.99 10.60; Rh 2.69 3.80 11.24; Rh -2.69 3.80 11.24; Rh 6.72 4.77 -8.99; Rh 6.72 4.52 9.12; Rh 0.00 1.36 12.20; Rh -5.38 -4.42 -10.13; Rh -5.38 -0.93 -11.15; Rh 5.37 3.42 -10.72; Rh 2.69 1.36 12.20; Rh -2.69 1.36 12.20; Rh 1.34 -3.14 12.22; Rh -1.35 -3.14 12.22; Rh -5.38 -4.99 10.60; Rh 5.37 3.80 11.24; Rh 1.34 5.51 -11.79; Rh -1.34 5.51 -11.79; Rh -4.03 -3.14 12.22; Rh 5.37 1.36 12.20; Rh 4.03 5.51 -11.79; Rh -6.72 -3.14 12.22; Rh 6.72 5.51 -11.79"}, "run_times": ["relaxations with the learned potential PET-MAD, which propose the guest's sites, 3 runs (108 to 216 atoms): 161 to 239 s each on 16 vCPUs (AMD EPYC, Intel Xeon).", "r²SCAN relaxation, 3 runs (108 to 109 atoms): 100 to 265 s each on 8 vCPUs (AMD EPYC).", "r²SCAN single point, with a search for lower electronic states, in the DFT code, 2 runs (108 to 216 atoms): 33 to 295 s each on one H200.", "r²SCAN single point, with a search for lower electronic states, in the DFT code (108 atoms): 465 s on 16 vCPUs (AMD EPYC).", "PBEsol stresses of the perfect crystal, for its lattice, in the DFT code (1 atoms): 6 s on 16 vCPUs (AMD EPYC).", "PBEsol single point, with a search for lower electronic states, in the DFT code, 2 runs (108 atoms): 144 to 258 s each on 8 vCPUs (AMD EPYC).", "RPBE stresses of the perfect crystal, for its lattice, in the DFT code (1 atoms): 5 s on 16 vCPUs (AMD EPYC).", "RPBE single point, with a search for lower electronic states, in the DFT code, 2 runs (108 atoms): 247 to 452 s each on 8 vCPUs (AMD EPYC).", "r²SCAN relaxation, 9 runs (216 atoms): 316 to 583 s each on 16 vCPUs (AMD EPYC, Intel Xeon).", "r²SCAN single point, with a search for lower electronic states, in the DFT code (216 atoms): 1,462 s on 32 vCPUs (Intel Xeon).", "r²SCAN single point, with a search for lower electronic states, in the DFT code, 10 runs (216 atoms): 81 to 367 s each on one H100.", "PBEsol single point, with a search for lower electronic states, in the DFT code, 3 runs (216 atoms): 39 to 59 s each on one H100.", "PBEsol single point, with a search for lower electronic states, in the DFT code, 2 runs (216 atoms): 39 to 53 s each on one H200.", "RPBE single point, with a search for lower electronic states, in the DFT code, 3 runs (216 atoms): 41 to 67 s each on one H100.", "RPBE single point, with a search for lower electronic states, in the DFT code, 2 runs (216 atoms): 44 to 57 s each on one H200.", "r²SCAN relaxation (216 atoms): 58 s on one H200.", "r²SCAN relaxation, 10 runs (216 to 217 atoms): 50 to 154 s each on one H100."]}